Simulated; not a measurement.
{"material": "Fm-3m HoS(100) on Fd-3m MgAl₂O₄(110)", "family": "metals on semiconductors and insulators", "design": {"substrate": "MgAl2O4", "film": "HoS", "fit": 1}, "method": "One abrupt interface between two stoichiometric slabs in vacuum, at 0 K, with the film strained to the substrate. Indices are on the axes of each space group's standard setting. Each crystal was relaxed beforehand in r²SCAN+rVV10 in VASP. The learned potential PET-MAD ranked its faces and endings, and with D3 chose the arrangement, and but for magnetic metals and some other magnets set the film's thinning and inner displacements and each slab's far face, which DFT holds as they are. r²SCAN+rVV10 in our DFT code (PAW, 480 eV, dipole correction) relaxed up to 6 Å on each side of the interface, and the same atoms of each slab alone, for up to three pairs of endings. The values are those of the pair with the highest work of separation less the cost of its two cuts, which is the potential's less what the bare slabs gain in DFT. Band edges are those of the unstrained bulk crystals in HSE06, plus any spin–orbit shift from r²SCAN in VASP, lined up by the atoms' potentials in each slab's middle, and followed to the interface along any field there.", "check_against_measurements": {"summary": "The barriers were compared with published measurements on 249 pairs, whatever face was measured and with a pair's two barriers related by its measured gap, and were 0.45 eV off for electrons and 0.53 for holes (root mean square), with the largest misses on wide gaps. Their differences between two substrates under one metal beat predicting none, though for electrons only narrowly without the gaps of over 5 eV, but those between two metals on one substrate didn't: they were 0.44 eV off against 0.38, though 70% of those measured at 0.2 eV or more had the right sign. The works were compared with those of 62 pairs, mostly from liquid drops on ceramics or glass and then raised by 28% (the median by which the solid metals' calculated surface energies exceed their liquids' measured surface tensions), and were 0.76 J/m² too high on average, most of all on nitrides, SiC and diamond, and their differences were worse than predicting none (1.04 against 0.54 J/m²). The dipole is unchecked. Where two metals' barriers were calculated to differ by 0.65 eV or more, the measured difference was typically a third of that, so a ranking of metals is the calculation's, and may not hold in real contacts. The 25 electron barriers that were calculated at 0.6 eV or less, with 1.5 eV or more for holes, were 0.5 eV too low on average. About a fifth of the library was added after this comparison: most of its magnets, ordered alloys and semimetals, every crystal of over 24 atoms, and those with Pr, Nd or a noble gas. Eleven electron barriers with those metals, seven of them Cr's, were then 0.77 eV off, or 0.43 without Cr on BN, which was 2.2 eV too low. Three more were stopped unfinished.", "properties": {"electron barrier": {"bar": "missed, with an error in a change of substrate of 0.63 eV, against a bar of 0.40 and 1.31 for predicting no change", "least_change_taken_as_resolved": "0.65 eV"}, "hole barrier": {"bar": "missed, with an error in a change of substrate of 0.80 eV, against a bar of 0.40 and 1.71 for predicting no change", "least_change_taken_as_resolved": "0.8 eV"}}, "failed": {"a barrier's change between two metals on one substrate": "an error of 0.44 eV, against a bar of 0.40 and 0.38 for predicting no change", "work of separation": "an error in a change of 1.04 J/m², against a bar of 0.45 and 0.54 for predicting no change"}}, "warnings": ["The 4f electrons of Ho are held in the core, as for a trivalent atom, by pslibrary's PAW files with an added f projector that was set by agreement with VASP.", "Nothing tests how far the two crystals would react in time, or whether this interface could be grown. Other faces, endings or oxygen contents can give very different values."], "caution": "Some of these results are doubtful; see the notes after them.", "substrate": {"formula": "MgAl2O4", "space_group": "Fd-3m", "lattice_lengths_A": [8.062, 8.062, 8.062], "face": "(110)", "cells_in_the_ending": 1, "outer_planes_before_relaxing": "AlO, O at 0.3 Å, Mg₂Al₂O₄ at 1.6 Å, Al₂O₂ at 2.9 Å (the cut goes through a plane of Al₂O₂, and leaves it partly filled, with AlO)", "on_the_relaxed_bare_face": "each element's outermost atom lies at a depth of 0.0 Å for O, 0.3 Å for Al and 1.2 Å for Mg", "hse06_gap_eV": 7.27, "r2scan_rvv10_gap_without_spin_orbit_coupling_eV": 6.22, "spin_orbit_coupling_included": false, "bare_ionisation_energy_eV": 8.0, "bare_electron_affinity_eV": 0.73}, "film": {"formula": "HoS", "space_group": "Fm-3m", "lattice_lengths_A": [5.457, 5.457, 5.457], "face": "(100)", "cells_in_the_ending": 1, "outer_planes_before_relaxing": "HoS, HoS at 2.7 Å", "on_the_relaxed_bare_face": "each element's outermost atom lies at a depth of 0.0 Å for S and 0.4 Å for Ho", "note": "The lattice lengths are the unstrained crystal's, and the bare levels the strained film's.", "bare_work_function_eV": 2.48}, "fit": "6 cells of HoS(100) on 2 of MgAl₂O₄(110), with [011] along [001], in 91.9 Å² and 256 atoms; the film is strained by +4.5% and −1.5% in the plane and −0.1% along its normal", "values": {"electron_barrier_eV": 2.7, "hole_barrier_eV": 4.57, "work_of_separation_J_per_m2": 1.43, "shortest_distance_across_A": 2.16, "interface_dipole_eV": -0.96}, "standard_errors": {}, "definitions": {"electron_barrier_eV": "The substrate's conduction edge less the Fermi level.", "hole_barrier_eV": "The Fermi level less the substrate's valence edge.", "work_of_separation_J_per_m2": "The energy to part the interface into two relaxed slabs, with the film still strained.", "shortest_distance_across_A": "The shortest distance between an atom of the substrate and one of the film.", "interface_dipole_eV": "How far joining raises the film's levels against the substrate's, from where a common vacuum level puts them."}, "search": ["the learned potential PET-MAD, with D3's dispersion, relaxed 32 placings, and has a work of separation of 1.28 J/m² for this one", "MgAl₂O₄ ends, before relaxing and in one cell of its face, in AlO, O at 0.3 Å, Mg₂Al₂O₄ at 1.6 Å, Al₂O₂ at 2.9 Å (the cut goes through a plane of Al₂O₂, and leaves it partly filled, with AlO)", "HoS ends, before relaxing and in one cell of its face, in HoS, HoS at 2.7 Å", "the potential has no spin, and was given Y in place of Ho"], "other_endings": [], "bonding": "shortest distance across 2.16 Å (Ho–O, the film's atom first); contacts within 1.17 times their covalent radii and 0.7 Å of both atoms' shortest: Ho–O 4.4 per nm² at 2.16–2.22 Å, S–Al 2.2 per nm² at 2.53 Å, Ho–Al 2.2 per nm² at 3.53 Å", "structure": {"cell_A": [[0.0, 8.062, 0.0], [-11.401, 0.0, 0.0], [0.0, 0.0, 48.0]], "symbols": "O Al O Mg Mg Al Al O O O O O O Al Al O O Mg Mg Al Al O O O O O O Al Al O O Mg Mg Al Al O O O O O O Al Al O O Mg Mg Al Al O O O O O O Al Al O O Mg Mg Al Al O O O O O O Al Al O O Mg Mg Al Al O O O O O O Al Al O O Mg Mg Al Al O O O O O Al O O Al O Mg Mg Al Al O O O O O O Al Al O O Mg Mg Al Al O O O O O O Al Al O O Mg Mg Al Al O O O O O O Al Al O O Mg Mg Al Al O O O O O O Al Al O O Mg Mg Al Al O O O O O O Al Al O O Mg Mg Al Al O O O O O O Al Al O O Mg Mg Al Al O O O O O Al O Ho S Ho S Ho S Ho S Ho S Ho S Ho S Ho S Ho S Ho S Ho S Ho S Ho S Ho S Ho S Ho S Ho S Ho S Ho S Ho S Ho S Ho S Ho S Ho S Ho S Ho S Ho S Ho S Ho S Ho S", "substrate_atoms": 196, "positions_from_the_learned_potential_A": [[-2.0, 4.55, 7.43], [-2.69, 3.0, 7.76], [-2.77, 1.2, 7.63], [-2.75, 5.98, 8.63], [-5.92, 4.13, 8.68], [-4.13, 0.89, 8.91], [-1.53, 0.88, 9.05], [-1.49, 2.74, 9.09], [-1.32, 7.2, 8.94], [-4.22, 2.97, 8.69], [-4.3, 7.17, 8.83], [-2.92, 1.15, 10.25], [-5.63, 0.91, 9.97], [-11.34, 6.99, 10.12], [-2.83, 3.04, 10.39], [-2.84, 4.9, 10.37], [-5.7, 5.12, 10.35], [-5.69, 1.99, 11.63], [-2.85, 7.97, 11.73], [-1.41, 5.06, 11.67], [-4.28, 5.05, 11.65], [-4.44, 6.92, 11.66], [-4.14, 3.14, 11.69], [-1.24, 6.94, 11.68], [-1.56, 3.13, 11.74], [-0.0, 5.15, 12.94], [-2.85, 4.93, 12.94], [-2.85, 3.02, 13.1], [-0.0, 7.05, 13.1], [-5.7, 0.9, 13.25], [-2.85, 1.12, 13.25], [-2.85, 6.05, 14.52], [-0.0, 4.03, 14.52], [-4.28, 1.01, 14.52], [-1.43, 1.01, 14.52], [-1.58, 2.91, 14.52], [-1.27, 7.16, 14.52], [-4.12, 2.91, 14.52], [-4.43, 7.16, 14.52], [-2.85, 1.12, 15.79], [-0.0, 0.9, 15.79], [-5.7, 7.05, 15.95], [-2.85, 3.02, 15.95], [-2.85, 4.93, 16.1], [-0.0, 5.15, 16.1], [-0.0, 2.02, 17.37], [-2.85, 0.0, 17.37], [-1.43, 5.04, 17.37], [-4.28, 5.04, 17.37], [-4.43, 6.95, 17.37], [-4.12, 3.13, 17.37], [-1.27, 6.95, 17.37], [-1.58, 3.13, 17.37], [-5.7, 5.15, 18.64], [-2.85, 4.93, 18.64], [-2.85, 3.02, 18.8], [-5.7, 7.05, 18.8], [-0.0, 0.9, 18.95], [-2.85, 1.12, 18.95], [-2.85, 6.05, 20.22], [-5.7, 4.03, 20.22], [-4.28, 1.01, 20.22], [-1.43, 1.01, 20.22], [-1.58, 2.91, 20.22], [-1.27, 7.16, 20.22], [-4.12, 2.91, 20.22], [-4.43, 7.16, 20.22], [-2.85, 1.12, 21.49], [-5.7, 0.9, 21.49], [-5.7, 7.05, 21.65], [-2.85, 3.02, 21.65], [-2.85, 4.93, 21.8], [-5.7, 5.15, 21.8], [-5.7, 2.0, 23.07], [-2.85, 7.98, 22.99], [-1.42, 5.05, 23.06], [-4.28, 5.05, 23.08], [-4.46, 6.94, 23.1], [-4.13, 3.14, 23.07], [-1.26, 6.92, 23.06], [-1.57, 3.15, 23.03], [-5.7, 5.11, 24.41], [-2.85, 4.92, 24.38], [-2.82, 3.05, 24.39], [-5.7, 6.99, 24.64], [-5.7, 1.0, 24.81], [-2.88, 1.15, 24.49], [-2.8, 6.04, 26.03], [-5.7, 4.01, 26.03], [-4.14, 0.93, 25.77], [-1.49, 0.91, 25.66], [-1.45, 2.79, 25.75], [-1.33, 7.23, 25.81], [-4.09, 2.85, 25.95], [-4.33, 7.24, 25.88], [-2.64, 1.15, 27.16], [-2.69, 3.01, 27.09], [-2.09, 4.67, 27.32], [-7.7, 4.55, 7.43], [-8.39, 3.0, 7.76], [-8.47, 1.2, 7.63], [-8.45, 5.98, 8.63], [-0.22, 4.13, 8.68], [-9.83, 0.89, 8.91], [-7.24, 0.88, 9.05], [-7.19, 2.74, 9.09], [-7.02, 7.2, 8.94], [-9.93, 2.97, 8.69], [-10.0, 7.17, 8.83], [-8.62, 1.15, 10.25], [-11.33, 0.91, 9.97], [-5.64, 6.99, 10.12], [-8.53, 3.04, 10.39], [-8.54, 4.9, 10.37], [-11.4, 5.12, 10.35], [-11.39, 1.99, 11.63], [-8.55, 7.97, 11.73], [-7.11, 5.06, 11.67], [-9.98, 5.05, 11.65], [-10.14, 6.92, 11.66], [-9.84, 3.14, 11.69], [-6.94, 6.94, 11.68], [-7.26, 3.13, 11.74], [-5.7, 5.15, 12.94], [-8.55, 4.93, 12.94], [-8.55, 3.02, 13.1], [-5.7, 7.05, 13.1], [0.0, 0.9, 13.25], [-8.55, 1.12, 13.25], [-8.55, 6.05, 14.52], [-5.7, 4.03, 14.52], [-9.98, 1.01, 14.52], [-7.13, 1.01, 14.52], [-7.28, 2.91, 14.52], [-6.97, 7.16, 14.52], [-9.82, 2.91, 14.52], [-10.13, 7.16, 14.52], [-8.55, 1.12, 15.79], [-5.7, 0.9, 15.79], [0.0, 7.05, 15.95], [-8.55, 3.02, 15.95], [-8.55, 4.93, 16.1], [-5.7, 5.15, 16.1], [-5.7, 2.02, 17.37], [-8.55, 0.0, 17.37], [-7.13, 5.04, 17.37], [-9.98, 5.04, 17.37], [-10.13, 6.95, 17.37], [-9.82, 3.13, 17.37], [-6.97, 6.95, 17.37], [-7.28, 3.13, 17.37], [0.0, 5.15, 18.64], [-8.55, 4.93, 18.64], [-8.55, 3.02, 18.8], [0.0, 7.05, 18.8], [-5.7, 0.9, 18.95], [-8.55, 1.12, 18.95], [-8.55, 6.05, 20.22], [0.0, 4.03, 20.22], [-9.98, 1.01, 20.22], [-7.13, 1.01, 20.22], [-7.28, 2.91, 20.22], [-6.97, 7.16, 20.22], [-9.82, 2.91, 20.22], [-10.13, 7.16, 20.22], [-8.55, 1.12, 21.49], [0.0, 0.9, 21.49], [0.0, 7.05, 21.65], [-8.55, 3.02, 21.65], [-8.55, 4.93, 21.8], [0.0, 5.15, 21.8], [-0.0, 2.04, 23.04], [-8.55, 7.98, 22.99], [-7.12, 5.05, 23.08], [-9.98, 5.05, 23.06], [-10.14, 6.92, 23.07], [-9.83, 3.15, 23.03], [-6.94, 6.94, 23.1], [-7.27, 3.14, 23.07], [-0.0, 5.11, 24.39], [-8.55, 4.92, 24.38], [-8.59, 3.05, 24.39], [-0.0, 6.98, 24.57], [-0.0, 0.89, 24.62], [-8.52, 1.15, 24.49], [-8.61, 6.04, 26.03], [-11.4, 4.11, 26.08], [-9.91, 0.91, 25.66], [-7.26, 0.93, 25.77], [-7.31, 2.85, 25.95], [-7.07, 7.23, 25.88], [-9.94, 2.79, 25.75], [-10.08, 7.23, 25.81], [-8.77, 1.15, 27.16], [-8.71, 3.01, 27.08], [-9.33, 4.66, 27.32], [-9.5, 4.89, 40.28], [-7.6, 6.9, 40.57], [-7.6, 6.9, 37.72], [-9.5, 4.89, 37.66], [-9.5, 4.89, 34.94], [-7.6, 6.9, 34.94], [-7.58, 6.9, 32.2], [-9.51, 4.89, 32.21], [-9.52, 4.97, 29.49], [-7.57, 6.89, 29.39], [-5.7, 4.89, 40.28], [-3.8, 6.9, 40.57], [-3.8, 6.9, 37.72], [-5.7, 4.89, 37.66], [-5.7, 4.89, 34.94], [-3.8, 6.9, 34.94], [-3.82, 6.91, 32.2], [-5.7, 4.88, 32.22], [-5.7, 4.92, 29.54], [-3.84, 6.89, 29.39], [-1.9, 4.89, 40.28], [-0.0, 6.9, 40.57], [-0.0, 6.9, 37.72], [-1.9, 4.89, 37.66], [-1.9, 4.89, 34.94], [-0.0, 6.9, 34.94], [-0.0, 6.91, 32.21], [-1.9, 4.89, 32.21], [-1.89, 4.97, 29.49], [-0.0, 6.95, 29.37], [-9.5, 0.86, 40.28], [-7.6, 2.87, 40.57], [-7.6, 2.87, 37.72], [-9.5, 0.86, 37.66], [-9.5, 0.86, 34.94], [-7.6, 2.87, 34.94], [-7.59, 2.87, 32.19], [-9.51, 0.86, 32.16], [-9.43, 0.78, 29.4], [-7.61, 2.89, 29.36], [-5.7, 0.86, 40.28], [-3.8, 2.87, 40.57], [-3.8, 2.87, 37.72], [-5.7, 0.86, 37.66], [-5.7, 0.86, 34.94], [-3.8, 2.87, 34.94], [-3.81, 2.87, 32.19], [-5.7, 0.86, 32.25], [-5.7, 0.83, 29.65], [-3.8, 2.89, 29.36], [-1.9, 0.86, 40.28], [-0.0, 2.87, 40.57], [-0.0, 2.87, 37.72], [-1.9, 0.86, 37.66], [-1.9, 0.86, 34.94], [-0.0, 2.87, 34.94], [-0.0, 2.87, 32.16], [-1.9, 0.86, 32.16], [-1.98, 0.78, 29.4], [-0.01, 2.82, 29.29]], "relaxed_positions_A": [[-2.0, 4.55, 7.43], [-2.69, 3.0, 7.76], [-2.77, 1.2, 7.63], [-2.75, 5.98, 8.63], [-5.92, 4.13, 8.68], [-4.13, 0.89, 8.91], [-1.53, 0.88, 9.05], [-1.49, 2.74, 9.09], [-1.32, 7.2, 8.94], [-4.22, 2.97, 8.69], [-4.3, 7.17, 8.83], [-2.92, 1.15, 10.25], [-5.63, 0.91, 9.97], [-11.34, 6.99, 10.12], [-2.83, 3.04, 10.39], [-2.84, 4.9, 10.37], [-5.7, 5.12, 10.35], [-5.69, 1.99, 11.63], [-2.85, 7.97, 11.73], [-1.41, 5.06, 11.67], [-4.28, 5.05, 11.65], [-4.44, 6.92, 11.66], [-4.14, 3.14, 11.69], [-1.24, 6.94, 11.68], [-1.56, 3.13, 11.74], [0.0, 5.15, 12.94], [-2.85, 4.93, 12.94], [-2.85, 3.02, 13.1], [0.0, 7.05, 13.1], [-5.7, 0.9, 13.25], [-2.85, 1.12, 13.25], [-2.85, 6.05, 14.52], [0.0, 4.03, 14.52], [-4.28, 1.01, 14.52], [-1.43, 1.01, 14.52], [-1.58, 2.91, 14.52], [-1.27, 7.16, 14.52], [-4.12, 2.91, 14.52], [-4.43, 7.16, 14.52], [-2.85, 1.12, 15.79], [0.0, 0.9, 15.79], [-5.7, 7.05, 15.95], [-2.85, 3.02, 15.95], [-2.85, 4.93, 16.1], [0.0, 5.15, 16.1], [0.0, 2.02, 17.37], [-2.85, 0.0, 17.37], [-1.43, 5.04, 17.37], [-4.28, 5.04, 17.37], [-4.43, 6.95, 17.37], [-4.12, 3.13, 17.37], [-1.27, 6.95, 17.37], [-1.58, 3.13, 17.37], [-5.7, 5.15, 18.64], [-2.85, 4.93, 18.64], [-2.85, 3.02, 18.8], [-5.7, 7.05, 18.8], [0.0, 0.9, 18.95], [-2.85, 1.12, 18.95], [-2.85, 6.05, 20.22], [-5.7, 4.03, 20.22], [-4.28, 1.01, 20.22], [-1.43, 1.01, 20.22], [-1.58, 2.91, 20.22], [-1.27, 7.16, 20.22], [-4.12, 2.91, 20.22], [-4.43, 7.16, 20.22], [-2.85, 1.12, 21.49], [-5.7, 0.9, 21.49], [-5.7, 7.05, 21.65], [-2.85, 3.02, 21.65], [-2.85, 4.93, 21.8], [-5.7, 5.15, 21.8], [-5.7, 1.97, 23.03], [-2.87, 8.03, 23.09], [-1.42, 5.06, 23.08], [-4.26, 5.06, 23.07], [-4.46, 6.95, 23.09], [-4.15, 3.15, 23.1], [-1.27, 6.95, 23.05], [-1.58, 3.14, 23.03], [-5.7, 5.09, 24.38], [-2.83, 4.94, 24.35], [-2.8, 3.06, 24.44], [-5.7, 6.93, 24.65], [-5.7, 1.28, 24.85], [-2.95, 1.18, 24.62], [-2.8, 6.06, 26.01], [-5.7, 3.47, 25.42], [-4.29, 0.96, 26.04], [-1.51, 0.94, 25.69], [-1.41, 2.82, 25.76], [-1.34, 7.25, 25.8], [-3.96, 3.04, 26.01], [-4.34, 7.23, 25.82], [-2.51, 1.22, 27.27], [-2.59, 3.07, 27.12], [-1.98, 4.74, 27.33], [-7.7, 4.55, 7.43], [-8.39, 3.0, 7.76], [-8.47, 1.2, 7.63], [-8.45, 5.98, 8.63], [-0.22, 4.13, 8.68], [-9.83, 0.89, 8.91], [-7.24, 0.88, 9.05], [-7.19, 2.74, 9.09], [-7.02, 7.2, 8.94], [-9.93, 2.97, 8.69], [-10.0, 7.17, 8.83], [-8.62, 1.15, 10.25], [-11.33, 0.91, 9.97], [-5.64, 6.99, 10.12], [-8.53, 3.04, 10.39], [-8.54, 4.9, 10.37], [-11.4, 5.12, 10.35], [-11.39, 1.99, 11.63], [-8.55, 7.97, 11.73], [-7.11, 5.06, 11.67], [-9.98, 5.05, 11.65], [-10.14, 6.92, 11.66], [-9.84, 3.14, 11.69], [-6.94, 6.94, 11.68], [-7.26, 3.13, 11.74], [-5.7, 5.15, 12.94], [-8.55, 4.93, 12.94], [-8.55, 3.02, 13.1], [-5.7, 7.05, 13.1], [0.0, 0.9, 13.25], [-8.55, 1.12, 13.25], [-8.55, 6.05, 14.52], [-5.7, 4.03, 14.52], [-9.98, 1.01, 14.52], [-7.13, 1.01, 14.52], [-7.28, 2.91, 14.52], [-6.97, 7.16, 14.52], [-9.82, 2.91, 14.52], [-10.13, 7.16, 14.52], [-8.55, 1.12, 15.79], [-5.7, 0.9, 15.79], [0.0, 7.05, 15.95], [-8.55, 3.02, 15.95], [-8.55, 4.93, 16.1], [-5.7, 5.15, 16.1], [-5.7, 2.02, 17.37], [-8.55, 0.0, 17.37], [-7.13, 5.04, 17.37], [-9.98, 5.04, 17.37], [-10.13, 6.95, 17.37], [-9.82, 3.13, 17.37], [-6.97, 6.95, 17.37], [-7.28, 3.13, 17.37], [0.0, 5.15, 18.64], [-8.55, 4.93, 18.64], [-8.55, 3.02, 18.8], [0.0, 7.05, 18.8], [-5.7, 0.9, 18.95], [-8.55, 1.12, 18.95], [-8.55, 6.05, 20.22], [0.0, 4.03, 20.22], [-9.98, 1.01, 20.22], [-7.13, 1.01, 20.22], [-7.28, 2.91, 20.22], [-6.97, 7.16, 20.22], [-9.82, 2.91, 20.22], [-10.13, 7.16, 20.22], [-8.55, 1.12, 21.49], [0.0, 0.9, 21.49], [0.0, 7.05, 21.65], [-8.55, 3.02, 21.65], [-8.55, 4.93, 21.8], [0.0, 5.15, 21.8], [-0.0, 2.04, 23.06], [-8.53, 8.03, 23.09], [-7.14, 5.06, 23.07], [-9.98, 5.06, 23.08], [-10.13, 6.95, 23.05], [-9.82, 3.14, 23.03], [-6.94, 6.95, 23.09], [-7.25, 3.15, 23.1], [-0.0, 5.14, 24.38], [-8.57, 4.94, 24.35], [-8.6, 3.06, 24.44], [-0.0, 7.02, 24.57], [-0.0, 0.9, 24.63], [-8.45, 1.18, 24.62], [-8.6, 6.06, 26.01], [-11.4, 4.2, 26.11], [-9.89, 0.94, 25.69], [-7.11, 0.96, 26.03], [-7.44, 3.04, 26.01], [-7.06, 7.23, 25.82], [-10.0, 2.82, 25.76], [-10.06, 7.25, 25.8], [-8.89, 1.22, 27.27], [-8.81, 3.07, 27.12], [-9.42, 4.74, 27.33], [-9.5, 5.0, 40.19], [-7.6, 7.02, 40.48], [-7.6, 7.01, 37.62], [-9.5, 5.0, 37.56], [-9.5, 5.0, 34.85], [-7.6, 7.01, 34.85], [-7.57, 7.0, 32.12], [-9.5, 5.0, 32.17], [-9.54, 5.09, 29.46], [-7.57, 6.99, 29.33], [-5.7, 5.0, 40.19], [-3.8, 7.02, 40.48], [-3.8, 7.01, 37.62], [-5.7, 5.0, 37.56], [-5.7, 5.0, 34.85], [-3.8, 7.01, 34.85], [-3.83, 7.0, 32.12], [-5.7, 5.0, 32.2], [-5.7, 5.06, 29.61], [-3.83, 6.99, 29.33], [-1.9, 5.0, 40.19], [0.0, 7.02, 40.48], [0.0, 7.01, 37.62], [-1.9, 5.0, 37.56], [-1.9, 5.0, 34.85], [0.0, 7.01, 34.85], [0.0, 7.01, 32.13], [-1.9, 5.0, 32.17], [-1.86, 5.09, 29.46], [0.0, 7.04, 29.32], [-9.5, 0.97, 40.19], [-7.6, 2.98, 40.48], [-7.6, 2.98, 37.62], [-9.5, 0.97, 37.56], [-9.5, 0.97, 34.85], [-7.6, 2.98, 34.85], [-7.57, 3.0, 32.12], [-9.49, 0.97, 32.12], [-9.48, 0.87, 29.38], [-7.59, 3.05, 29.33], [-5.7, 0.97, 40.19], [-3.8, 2.98, 40.48], [-3.8, 2.98, 37.62], [-5.7, 0.97, 37.56], [-5.7, 0.97, 34.85], [-3.8, 2.98, 34.85], [-3.83, 3.0, 32.12], [-5.7, 0.98, 32.07], [-5.7, 0.94, 29.27], [-3.81, 3.05, 29.33], [-1.9, 0.97, 40.19], [0.0, 2.98, 40.48], [0.0, 2.98, 37.62], [-1.9, 0.97, 37.56], [-1.9, 0.97, 34.85], [0.0, 2.98, 34.85], [0.0, 2.98, 32.11], [-1.91, 0.97, 32.12], [-1.92, 0.87, 29.38], [0.0, 2.92, 29.29]], "largest_force_eV_per_A": 0.067}, "notes_on_the_results": {"known_limit": "Against measurements of liquid metals on crystals with a gap, this method's works of separation did worse than predicting no change. They are those of ideal, clean faces, and can be many times the measured ones, above all on diamond, SiC and nitrides. Where our DFT code holds a lanthanide's 4f shell in the core, it uses pslibrary's PAW files with an added f projector. That projector was set by agreement with VASP, so a repeat in VASP isn't wholly independent. Our DFT code often warns that a k-mesh, which is shifted off Γ, lacks the crystal's symmetry. For 107 bulk crystals with that warning, the HSE06 gaps were within 0.1 eV of VASP's. Its effect on the slabs is untested. ", "warnings": ["MgAl₂O₄'s bare levels, and so the dipole, are those of its partly filled plane, and may be far from a real surface's. So may the line-up, where the crystals hardly bond."]}, "run_times": ["structure search with the learned potential PET-MAD and D3 (256 atoms): 831 s on 16 vCPUs (AMD EPYC).", "r²SCAN+rVV10 potentials and edges of a bulk crystal in our DFT code (14 atoms): 4 s on 16 vCPUs (AMD EPYC).", "HSE06 band edges of a bulk crystal in our DFT code (14 atoms): 11 s on 16 vCPUs (Intel Xeon).", "r²SCAN+rVV10 relaxation of a slab in our DFT code, 3 runs (60 to 256 atoms): 37 to 1,393 s each on 16 vCPUs (Intel Xeon).", "r²SCAN+rVV10 single point of a slab in our DFT code (256 atoms): 313 s on 60 vCPUs (Intel Xeon).", "r²SCAN+rVV10 single point of a slab in our DFT code, 2 runs (60 to 196 atoms): 47 to 256 s each on 16 vCPUs (Intel Xeon)."]}